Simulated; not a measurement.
{"reaction": "IrCl3 + Al(N(CH3)2)3 → Ir(N(CH3)2)Cl2 + Al(N(CH3)2)2Cl", "what": "Exchange of ligands in the gas: Cl on Ir changes places with N(CH3)2 on the Al of Al(N(CH3)2)3.", "about": "One reaction of two uncharged molecules in the gas. The first is a precursor for atomic layer or chemical vapour deposition, a fragment of one or the product of its earlier exchanges, and the other a co-reactant, etchant, by-product or radical that it may meet. Such reactions run where doses overlap, and are only analogues of those on a surface. The reaction was listed by rule, so the same pair may react faster in another way, and its molecules may never have been made. Each is taken as a monomer, though some, such as BH3 and many of Al's, dimerise. Formulas show which atoms are joined, and no multiple bonds.", "method": {"program": "PySCF 2.15.1, in Gaussian basis sets with density fitting. Elements beyond Kr have scalar-relativistic core potentials, and lighter ones no relativity.", "search": "The learned potential OrbMol-v2 searched each molecule's shapes, conformers and spins. It sought the path from random guesses with the bonds half made, and by drawing the free molecules together, and followed each saddle down on both sides. Isomers of one complex are taken to interconvert freely.", "structures": "The lowest few forms of each molecule and the lowest path's saddles were relaxed in ωB97X-D3(BJ), in def2-TZVP with def2-SVP on C and H. So were that path's intermediates, and the reactants' complex and the deepest one where the potential binds them by over 34 kJ/mol, in one whole spin. That functional also gave the harmonic vibrations (by finite differences), the dipoles, the Mayer bond orders and the Hirshfeld charges, whose free atoms are spherical, spin-restricted Hartree–Fock ones.", "energies": "Single points on those structures in def2-TZVPD, with no counterpoise correction. ωB97M-V is the main method, and each molecule has the spin that is lowest in it. Open shells are unrestricted, and so is a singlet saddle, pair's complex or molecule with a partly filled d shell, where ωB97X-D3(BJ) finds that lower. Those states were tested for stability only in that functional, from which the others start. The d⁰ molecules of Cr, Ru and Os were tested too, unless a doubt says otherwise, but are taken as open shells only where all four functionals prefer that by 8 kJ/mol or more, since exact exchange favours it. Other singlet molecules are restricted and untested. r²SCAN has no exact exchange, and usually puts barriers too low. Spin–orbit coupling is left out, but for the levels of free O, OH and halogen atoms, which are from separate first-order PBE0 runs in our DFT code.", "thermal_terms": "Ideal gases at 1 bar, of rigid rotors with unscaled harmonic vibrations, each in one conformer. The entropy of modes under about 100 cm⁻¹ is damped by Grimme's formula. All the methods share these terms.", "rates": "Transition-state theory from the free reactants over each saddle, with Eckart's tunnelling. That is in series with their meeting, as hard spheres 5 Å across, and with the products' parting, by detailed balance with such a meeting (or for a single product, with its falling apart at kT/h). They're forward rates, in the limit of high pressure, with any complex in a steady state. An error of 10 kJ/mol changes one eightfold at 300 °C. The shared entropies' error can be tenfold too, and isn't in the spread."}, "known_errors": ["Against measurements on small molecules, ωB97M-V missed three of our five marks. Its reaction enthalpies are off by 7 kJ/mol on average (8%) in 27 cases with no transition metal, which passed, and by 20 (24%) in 14 with one, which missed. Its 16 rates of abstraction are off threefold on average, which passed. Its 12 other rates are off twentyfold, and their changes between like cases by 106%, which missed. The worst are its only two of transition metals: Ti(NMe2)4 with NH3 is ten million times too slow, for no known reason, and Fe(CO)4 with H2, which changes spin, 20,000 times too fast. Its 20 activation energies are off by 7 kJ/mol (42%), which missed. In that order CCSD(T), which lacks that Ti case, is off by 6%, 16%, elevenfold, eightfold and 21%. Four more cases have no calculated rate. Nearly all the rates are of silanes and germanes, and none is of Mo, W, Ru, Rh or Ir, nor of an exchange between centres, a silylation, an addition to an oxo or a transfer of O.", "In 47 random cases with a rate, most of them small, a separate search from other random starts gave one over ten times higher in 1 (2%), by 300,000 times, and over ten times lower in 2.", "DFT refines only the potential's lowest saddle for a stage, unless that fails. "], "molecules": {"IrCl3": {"spin": "triplet", "other_spins_over_it_kJ_mol": {"singlet": {"ωB97M-V": 14.1, "PW6B95-D3(BJ)": 18.3, "PBE0-D3(BJ)": 24.4, "r²SCAN-D4": 32.8}}, "reacting_bonds": ["Ir–Cl 2.18 Å, order 1.14"], "charges_e": ["Ir +0.28"], "dipole_D": 1.08, "symmetry_number": 2}, "Al(N(CH3)2)3": {"spin": "singlet", "reacting_bonds": ["Al–N 1.78 Å, order 1.11"], "charges_e": ["Al +0.58"], "dipole_D": 0.0, "symmetry_number": 6}, "Ir(N(CH3)2)Cl2": {"spin": "singlet", "other_spins_over_it_kJ_mol": {"triplet": {"ωB97M-V": 24.5, "PW6B95-D3(BJ)": 27.5, "PBE0-D3(BJ)": 25.3, "r²SCAN-D4": 20.9}}, "reacting_bonds": ["Ir–N 1.78 Å, order 1.46"], "charges_e": ["Ir +0.15"], "dipole_D": 5.69, "symmetry_number": 2}, "Al(N(CH3)2)2Cl": {"spin": "singlet", "reacting_bonds": ["Al–Cl 2.10 Å, order 1.13"], "charges_e": ["Al +0.57"], "dipole_D": 2.26, "symmetry_number": 2}}, "reaction_enthalpy_at_298_K_kJ_mol": {"ωB97M-V": -145.3, "PW6B95-D3(BJ)": -144.0, "PBE0-D3(BJ)": -146.8, "r²SCAN-D4": -143.6, "range": "3.2 kJ/mol, 2% of their mean size", "signs": "agree"}, "of_which_zero_point_kJ_mol": 2.4, "reaction_entropy_at_298_K_J_mol_K": 1.9, "ωB97M-V_reaction_free_energy_at_1_bar_kJ_mol": {"100 °C": -145.9, "200 °C": -146.0, "300 °C": -146.0, "400 °C": -146.1}, "paths": [{"whole_spin": "singlet", "tries": 104, "path": "The lowest found. A lower one may exist.", "stages": [{"no_barrier": "On the potential the free reactants can fall together into an intermediate with both the old and the new bonds with no barrier. ωB97X-D3(BJ) single points at 25 places on that approach, from +21 to -418 kJ/mol over those molecules in their lowest spins, show none over 4 kJ/mol, though one between two of them wouldn't show, and that functional and basis tend to bind more than ωB97M-V does."}, {"no_saddle_in_DFT": "The potential has one between an intermediate with both the old and the new bonds and the products' complex. DFT converged one from it, but its descents didn't reach those minima.", "electronic_energy_of_the_potentials_saddle_over_the_free_reactants_kJ_mol": {"ωB97M-V": -199.9, "PW6B95-D3(BJ)": -199.2, "PBE0-D3(BJ)": -192.1, "r²SCAN-D4": -188.4, "range": "11.5 kJ/mol, 6% of their mean size", "signs": "agree"}}]}, {"whole_spin": "triplet", "tries": 88, "path": "The lowest found. A lower one may exist.", "stages": [{"no_saddle_in_DFT": "On the potential the free reactants can fall together into the products' complex with no barrier. ωB97X-D3(BJ) single points at 22 places on that approach, from -53 to -367 kJ/mol over those molecules in their lowest spins, rise by 4 kJ/mol, so there may be a barrier of up to about that, but a search from their top found no saddle of this reaction."}], "lowest_complexes_found": [{"what": "the products' complex", "enthalpy_over_the_free_reactants_at_298_K_kJ_mol": {"ωB97M-V": -356.1, "PW6B95-D3(BJ)": -341.1, "PBE0-D3(BJ)": -348.1, "r²SCAN-D4": -348.3, "range": "15.0 kJ/mol, 4% of their mean size", "signs": "agree"}, "entropy_at_298_K_J_mol_K": -218.6, "parting": ["Ir–Cl 4.59 Å, order 0.00", "Al–N 1.93 Å, order 0.70"], "forming": ["Ir–N 2.07 Å, order 0.57", "Al–Cl 2.13 Å, order 1.17"], "other_bonds_between_the_two": ["Ir–N 2.07 Å, order 0.57"], "charge_on_the_first_reactants_atoms_e": -0.26, "spin_on_them": 1.91}]}], "rates": {"whole_spin": "singlet", "no_saddle": "The methods enter only by the reaction's free energy, so their agreement says nothing of the rate's error.", "°C": [100, 200, 300, 400], "log10_rate_constant_cm3_per_molecule_and_s": {"hard spheres": [-9.7, -9.6, -9.6, -9.5]}, "ωB97M-V_log10_chance_per_collision": [0.0, 0.0, 0.0, 0.0], "ωB97M-V_limited_at_300_°C_by": "the reactants' meeting, so this is only a ceiling, and the need to line up can make the real rate far lower"}, "doubts": ["An open 5d shell has strong spin–orbit coupling, which is left out, and can move these energies by tens of kJ/mol.", "Some of these results are doubtful; see the notes after them."], "notes_on_the_results": {"doubts": ["A stage of the singlet path has no saddle in DFT, and its rate takes that stage to be no bottleneck.", "A stage of the triplet path has no saddle in DFT, and its rate takes that stage to be no bottleneck.", "The rate is the singlet path's, which the reactants in their lowest spins can reach only by a change of spin. That crossing wasn't calculated, and can make it far slower.", "At 100 °C and 1 bar a complex's free energy in ωB97M-V is 129 kJ/mol under both the free reactants' and the products'. So once collisions have cooled it the pair can be held there, and the products may come far more slowly than this rate, which counts only free reactants."]}, "run_times": ["search over shapes, conformers and spins, with the learned potential OrbMol-v2, 3 runs (4 to 20 atoms): 19 to 70 s each on 4 vCPUs (AMD EPYC, Intel Xeon).", "ωB97X-D3(BJ) relaxations and vibrations, and single points in four functionals, in PySCF, 2 runs (4 to 28 atoms): 1,302 to 2,136 s each on 16 vCPUs (AMD EPYC).", "search over shapes, conformers and spins, with the learned potential OrbMol-v2 (28 atoms): 123 s on 16 vCPUs (AMD EPYC).", "ωB97X-D3(BJ) relaxations and vibrations, and single points in four functionals, in PySCF, 2 runs (12 to 20 atoms): 1,005 to 1,009 s each on 8 vCPUs (AMD EPYC).", "search for a reaction's path, with the learned potential OrbMol-v2, 2 runs (32 atoms): 1,506 to 2,092 s each on 16 vCPUs (AMD EPYC).", "ωB97X-D3(BJ) single points along a path, in PySCF (32 atoms): 4,065 s on 32 vCPUs (AMD EPYC).", "ωB97X-D3(BJ) saddle search and vibrations, and single points in four functionals, in PySCF (32 atoms): 50,412 s on 32 vCPUs (AMD EPYC).", "single points along a path in PySCF, with no result as it passed its time limit: 60,004 s on 32 vCPUs (Intel Xeon).", "ωB97X-D3(BJ) single points along a path, and a saddle search from its top, in PySCF (32 atoms): 50,070 s on 60 vCPUs (Intel Xeon).", "ωB97X-D3(BJ) relaxation of a complex, its vibrations, and single points in four functionals, in PySCF (32 atoms): 24,568 s on 32 vCPUs (Intel Xeon)."]}